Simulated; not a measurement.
{"subject": "a clean grain boundary", "material": "ZrN (rock salt)", "boundary": "Σ59 (7-13)[11-2] symmetric tilt boundary", "method": "Plane-wave PAW DFT in our DFT code, at 0 K, without vibrations or spin–orbit coupling. The cell is a periodic bicrystal of 76 atoms, with two equivalent boundaries about 12 Å apart. r²SCAN relaxed its atoms (to 0.01 eV/Å, from a shaken start in place of the program's test for saddles) and its third vector, with the other two held at r²SCAN's bulk lattice. The boundary's energy is the bicrystal's excess over the perfect crystal, on the same k-points in the plane. The work of separation is the energy to part one boundary into two faces in 2 times its repeat, so it has no plastic work and no larger reconstruction. The faces are as the cut leaves them, and may keep part of the boundary. They may also be rough, or rebuild within that repeat as they relax. r²SCAN relaxed the faces on a coarser mesh, and their energy is on one as fine as the bicrystal's. Wherever its k-points in the plane aren't the bicrystal's, the work counts from a further single point of the bicrystal on them. The values in PBEsol and RPBE are single points on r²SCAN's structures, scaled evenly to each method's own bulk volume. The bicrystal's mesh has 78 k-points, a Gaussian smearing of 0.15 eV is extrapolated to none, and the smooth cutoff's middle is 510 eV in r²SCAN, 480 eV in PBEsol and 480 eV in RPBE. The search for lower electronic states was on for these energies.", "search": "Potentials only proposed the structures. 431 trials, many with annealing, varied the grains' slide and the boundary's number of atoms, in repeats of up to 2 coincidence cells, at the crystal's own composition. Most ran on the learned potential NEP89, and the learned potential PET-MAD ranked the best. The first two searches, which were independent, ended on the same energy. r²SCAN relaxed 5 candidates, and this is the lowest that ended soundly, or the simplest within 0.003 J/m² plus 0.7% of it. The cut is the weaker in r²SCAN of the two weakest that the potential found in 672 trials, in the boundary's own repeat and a larger one. It tried flat and wavy cuts, and others from annealing which side each atom goes to, on a fitted count of broken bonds.", "lab_check": "Our energies of conducting compounds' boundaries have no lab check, as we found no usable measurement.", "our_tests": "These are of samples from all our crystals. Of 62 boundaries searched again, about three times as long and from other seeds, 4 fell by 3 to 5% in energy and no other by over 1%. In 30, grains 1.7 times as thick changed the energy by 1.3% on average (at most 6.5%), and the excess volume by 0.03 Å (10% of its mean). Relaxing 13 again, with no symmetry and the program's own tolerances and test for saddles, left 12 within 0.5%, while one grain of the other transformed. On six, VASP's r²SCAN was within 3% of our DFT code's in the work of separation, and in the energy within 4%, or 0.003 J/m² for a twin of 0.02.", "doubts": ["Its work of separation is an upper bound, as a larger repeat or a further search may find a weaker cut."], "geometry": {"relation": "The upper grain is the lower one turned by 180° about the boundary's normal.", "disorientation_deg": 46.0, "lower_grain's_directions": {"x": "[11-2]", "y": "[-1 17 8]"}, "r²SCAN_lattice_constants_A": [4.586, 4.586, 4.586], "in_series": ["symmetric tilt about [11-2], at 85.1° (the tilt angle, which is 0° on (1-10))"]}, "boundary_energy_J_m2": {"r²SCAN": 2.276, "PBEsol": 2.514, "RPBE": 2.012}, "work_of_separation_J_m2": {"r²SCAN": 2.08, "PBEsol": 2.16, "RPBE": 1.47}, "agreement": "The methods agree on the sign of the boundary's energy, and span 22% of r²SCAN's value. The methods agree on the sign of the work of separation, and span 33% of r²SCAN's value.", "r²SCAN_plain_faces": {"about": "r²SCAN relaxed the perfect crystal's slab, 14 Å thick or more and in its smallest repeat, at the flat cut on this plane that the potential found weakest. Where the grains' planes differ, it's the mean of their two slabs. The work to those faces is the work of that cleaving less the boundary's energy.", "work_of_cleaving_the_perfect_crystal_J_m2": 4.52, "work_of_separation_to_those_faces_J_m2": 2.24}, "r²SCAN_form": {"about": "A bond joins unlike atoms within 2.87 Å, so any between like atoms go uncounted. An atom is disturbed if its nearest shells, of twelve or more atoms, lie, as a root mean square, over a tenth of the shortest bond from their places in either grain. A hole's radius is the distance from its middle to the nearest nucleus. Counts are for one boundary.", "excess_volume_A3_per_A2": 0.7, "repeat_in_coincidence_cells": 1, "repeat's_area_A2": 40.4, "the_boundary's_plane_is": "no mirror or glide plane", "disturbed_atoms_per_nm2": 49.5, "net_bonds_missing_per_nm2": 17.3, "bonds_cut_in_separation_per_nm2": 23.5, "shortest_distances_A": {"bicrystal": {"N–N": 2.81, "N–Zr": 2.13, "Zr–Zr": 3.0}, "bulk": {"N–N": 3.24, "N–Zr": 2.29, "Zr–Zr": 3.24}}, "roomiest_hole's_radius_A": {"bicrystal": 2.33, "bulk": 1.99}}, "r²SCAN_sites": {"about": "The 12 most disturbed of the boundary's unlike sites, and then the bulk's.", "columns": ["element", "height_over_the_boundary_A", "in_each_repeat", "bonds", "shortest_bond_A", "mean_bond_A", "voronoi_volume_A3", "bader_charge_e"], "rows": [["Zr", 0.77, 1, 4, 2.17, 2.2, 14.8, 1.55], ["N", -0.61, 1, 4, 2.13, 2.17, 14.3, -1.77], ["N", 0.8, 1, 5, 2.19, 2.28, 14.4, -1.87], ["Zr", -0.74, 1, 5, 2.17, 2.33, 14.9, 1.7], ["Zr", 0.89, 1, 5, 2.16, 2.32, 14.5, 1.98], ["N", -1.01, 1, 5, 2.24, 2.27, 14.4, -1.91], ["N", 1.38, 1, 6, 2.18, 2.37, 13.7, -1.95], ["Zr", -1.14, 1, 6, 2.22, 2.31, 12.5, 2.19], ["N", 2.17, 1, 5, 2.2, 2.25, 13.1, -1.84], ["Zr", 1.8, 1, 5, 2.21, 2.28, 14.2, 1.94], ["Zr", -2.13, 1, 5, 2.18, 2.27, 13.8, 1.68], ["Zr", 2.41, 1, 5, 2.22, 2.27, 14.0, 1.63], ["Zr", "bulk", null, 6, 2.29, 2.29, 12.1, 1.98], ["N", "bulk", null, 6, 2.29, 2.29, 12.1, -1.98]]}, "r²SCAN_other_forms": [{"repeat_in_coincidence_cells": 2, "boundary_energy_J_m2": 2.393, "excess_volume_A3_per_A2": 0.77}, {"repeat_in_coincidence_cells": 2, "boundary_energy_J_m2": 2.421, "excess_volume_A3_per_A2": 0.77}], "r²SCAN_structure": {"about": "The relaxed bicrystal, in Cartesian Å. One boundary lies at z = 12.05, and the other at about 0.", "cell": [[5.617, 0.0, 0.0], [0.936, 7.19, 0.0], [0.0, 0.0, 24.091]], "atoms": ["Zr 5.71 4.08 0.77", "N 4.93 2.03 0.80", "Zr 3.88 0.08 0.89", "N 3.90 5.12 1.38", "Zr 3.06 2.98 1.80", "N 2.20 0.92 2.17", "Zr 2.18 6.07 2.41", "N 1.18 3.97 2.65", "Zr 0.32 1.85 2.89", "N 5.87 7.04 3.21", "Zr 4.96 5.00 3.56", "N 4.00 2.88 3.80", "Zr 3.11 0.80 4.17", "N 3.07 5.93 4.46", "Zr 2.10 3.85 4.70", "N 1.21 1.78 5.02", "Zr 1.21 6.92 5.36", "N 5.88 4.84 5.63", "Zr 4.96 2.76 5.95", "N 4.04 0.67 6.25", "Zr 4.02 5.79 6.50", "N 3.09 3.74 6.84", "Zr 2.18 1.66 7.13", "N 2.17 6.77 7.43", "Zr 1.21 4.70 7.70", "N 5.87 2.65 8.00", "Zr 4.94 0.56 8.33", "N 4.99 5.68 8.66", "Zr 4.05 3.65 9.04", "N 3.15 1.54 9.26", "Zr 3.09 6.63 9.60", "N 2.13 4.60 9.72", "Zr 1.27 2.47 9.91", "N 0.31 0.39 10.41", "Zr 6.00 5.52 10.91", "N 5.11 3.47 11.03", "Zr 4.20 1.40 11.31", "N 4.16 6.65 11.44", "Zr 0.84 3.11 12.81", "N 1.62 5.16 12.85", "Zr 2.67 7.11 12.93", "N 2.66 2.07 13.42", "Zr 3.49 4.21 13.85", "N 4.35 6.27 14.22", "Zr 4.37 1.12 14.46", "N 5.37 3.22 14.69", "Zr 6.23 5.34 14.93", "N 0.68 0.15 15.25", "Zr 1.60 2.19 15.60", "N 2.55 4.31 15.85", "Zr 3.44 6.39 16.22", "N 3.48 1.26 16.50", "Zr 4.45 3.34 16.75", "N 5.34 5.41 17.07", "Zr 5.34 0.27 17.40", "N 0.67 2.35 17.67", "Zr 1.60 4.43 17.99", "N 2.51 6.52 18.30", "Zr 2.53 1.40 18.55", "N 3.47 3.45 18.89", "Zr 4.37 5.53 19.17", "N 4.38 0.42 19.48", "Zr 5.35 2.49 19.75", "N 0.69 4.54 20.04", "Zr 1.61 6.63 20.38", "N 1.56 1.51 20.71", "Zr 2.50 3.54 21.09", "N 3.41 5.65 21.30", "Zr 3.46 0.57 21.64", "N 4.43 2.59 21.77", "Zr 5.29 4.72 21.96", "N 6.24 6.80 22.46", "Zr 0.55 1.67 22.95", "N 1.44 3.72 23.08", "Zr 2.35 5.79 23.35", "N 2.39 0.54 23.48"]}, "notes_on_the_results": {"doubts": ["In r²SCAN, PBEsol and RPBE the cleaved cell is spin-polarised."]}, "run_times": ["search for the boundary's low forms, on the learned potential NEP89 (in LAMMPS) and the learned potential PET-MAD, 2 runs: 308 to 321 s each on 16 vCPUs (AMD EPYC, Intel Xeon).", "r²SCAN relaxation of the bulk, in our DFT code (2 atoms): 17 s on 16 vCPUs (AMD EPYC).", "r²SCAN relaxation of one form of the boundary, with single points of it and of the perfect crystal, in our DFT code, 5 runs (76 to 164 atoms): 20 to 37 s each on one H100.", "r²SCAN single points of the bicrystal and the perfect crystal, in our DFT code (76 atoms): 1,627 s on 16 vCPUs (Intel Xeon).", "search for the weakest cut, on the learned potential PET-MAD, 2 runs (76 to 152 atoms): 51 to 140 s each on 16 vCPUs (AMD EPYC, Intel Xeon).", "r²SCAN relaxation and single point of the cleaved cell, in our DFT code (76 atoms): 2,773 s on 16 vCPUs (AMD EPYC).", "search for the weakest cut, by annealing on broken bonds and then on the learned potential PET-MAD, 2 runs (76 to 152 atoms): 194 to 494 s each on 16 vCPUs (AMD EPYC).", "r²SCAN relaxation and single point of the cleaved cell, in our DFT code, 3 runs (48 to 152 atoms): 108 to 382 s each on one H100.", "r²SCAN single point of the bicrystal, on the k-points of its wider cleaved cell, in our DFT code (76 atoms): 32 s on one H100.", "PBEsol relaxation of the bulk, in our DFT code (2 atoms): 16 s on 16 vCPUs (AMD EPYC).", "PBEsol single points of the bicrystal and the perfect crystal, in our DFT code (76 atoms): 33 s on one H100.", "PBEsol single point of the cleaved cell, in our DFT code (152 atoms): 93 s on one H100.", "PBEsol single point of the bicrystal, on the k-points of its wider cleaved cell, in our DFT code (76 atoms): 20 s on one H100.", "RPBE relaxation of the bulk, in our DFT code (2 atoms): 15 s on 16 vCPUs (AMD EPYC).", "RPBE single points of the bicrystal and the perfect crystal, in our DFT code (76 atoms): 23 s on one H100.", "RPBE single point of the cleaved cell, in our DFT code (152 atoms): 145 s on one H100.", "RPBE single point of the bicrystal, on the k-points of its wider cleaved cell, in our DFT code (76 atoms): 19 s on one H100.", "r²SCAN single points of the bicrystal and the perfect crystal, in our DFT code, 2 runs (160 to 164 atoms): 81 to 267 s each on one H100.", "search for the perfect crystal's weakest flat cut, on the learned potential PET-MAD (48 atoms): 42 s on 8 vCPUs (AMD EPYC)."]}